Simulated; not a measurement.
{"material": "F-43m CdTe(110) on P-4m2 Si₃Ge(112) [diamond structure (110)]", "family": "junctions of semiconductors and insulators", "design": {"substrate": "Si3Ge", "film": "CdTe", "fit": 1}, "method": "One abrupt interface between two stoichiometric slabs in vacuum, at 0 K, with the film strained to the substrate. Indices are on the axes of each space group's standard setting. Each crystal was relaxed beforehand in r²SCAN+rVV10 in VASP. The learned potential PET-MAD ranked its faces and endings, and with D3 chose the arrangement, and but for magnetic metals and some other magnets set the film's thinning and inner displacements and each slab's far face, which DFT holds as they are. r²SCAN+rVV10 in our DFT code (PAW, 480 eV, dipole correction) relaxed up to 6 Å on each side of the interface, and the same atoms of each slab alone, for up to three pairs of endings. The values are those of the pair with the highest work of separation less the cost of its two cuts, which is the potential's less what the bare slabs gain in DFT. Band edges are those of the unstrained bulk crystals in HSE06, plus any spin–orbit shift from r²SCAN in VASP, lined up by the atoms' potentials in each slab's middle, and followed to the interface along any field there.", "check_against_measurements": {"summary": "The valence offsets were compared with published measurements on 103 pairs, whatever face was measured, and the conduction offsets on 40, many of them derived from measured gaps. They were 0.91 and 0.93 eV off (root mean square). Half of the valence offsets were within 0.38 eV, but 19 missed by over 1 eV, and the worst by 3.9 eV. Sorted afterwards, those with a face that is said to be made neutral by a partly filled plane, or with a warning of a field, did no better than predicting no change, and those with a gap of over 6 eV were about 1.2 eV off. The work and the dipole are unchecked. About a fifth of the library was added after this comparison: most of its magnets, ordered alloys and semimetals, every crystal of over 24 atoms, and those with Pr, Nd or a noble gas.", "properties": {"valence offset": {"bar": "missed, with a mean error in a change of 0.92 eV, against a bar of 0.35 and 1.76 for predicting no change", "least_change_taken_as_resolved": "0.95 eV"}, "conduction offset": {"bar": "missed, with a mean error in a change of 0.70 eV, against a bar of 0.35 and 1.42 for predicting no change", "least_change_taken_as_resolved": "0.95 eV"}}}, "known_limit": "Our DFT code often warns that a k-mesh, which is shifted off Γ, lacks the crystal's symmetry. For 107 bulk crystals with that warning, the HSE06 gaps were within 0.1 eV of VASP's. Its effect on the slabs is untested.", "warnings": ["Si₃Ge is a small ordered cell, which stands for a crystal whose mixed atoms are usually disordered. Its gap and band edges may differ from a random one's by a few tenths of an eV.", "Nothing tests how far the two crystals would react in time, or whether this interface could be grown. Other faces, endings or oxygen contents can give very different values."], "caution": "Some of these results are doubtful; see the notes after them.", "substrate": {"formula": "Si3Ge", "space_group": "P-4m2", "lattice_lengths_A": [3.868, 3.868, 5.496], "face": "(112)", "cells_in_the_ending": 1, "outer_planes_before_relaxing": "Si₃Ge, Si₃Ge at 2.0 Å", "on_the_relaxed_bare_face": "each element's outermost atom lies at a depth of 0.0 Å for Ge and 0.3 Å for Si", "hse06_gap_eV": 0.82, "r2scan_rvv10_gap_without_spin_orbit_coupling_eV": 0.47, "spin_orbit_coupling_included": true, "bare_ionisation_energy_eV": 5.23, "bare_electron_affinity_eV": 4.41}, "film": {"formula": "CdTe", "space_group": "F-43m", "lattice_lengths_A": [6.527, 6.527, 6.527], "face": "(110)", "cells_in_the_ending": 1, "outer_planes_before_relaxing": "CdTe, CdTe at 2.3 Å", "on_the_relaxed_bare_face": "each element's outermost atom lies at a depth of 0.0 Å for Te and 0.8 Å for Cd", "note": "The lattice lengths are the unstrained crystal's, and the bare levels the strained film's.", "hse06_gap_eV": 1.29, "r2scan_rvv10_gap_without_spin_orbit_coupling_eV": 1.17, "spin_orbit_coupling_included": true, "bare_ionisation_energy_eV": 5.38, "bare_electron_affinity_eV": 4.09}, "fit": "3 cells of CdTe(110) on 2 of Si₃Ge(112), with [1-1-2] along [11-1], in 84.8 Å² and 164 atoms; the film is strained by −3.0% and −3.2% in the plane and +3.3% along its normal", "values": {"valence_offset_eV": -0.81, "conduction_offset_eV": -0.34, "work_of_separation_J_per_m2": 1.13, "shortest_distance_across_A": 2.46, "interface_dipole_eV": -0.66, "alignment": "staggered (type II), with the lower conduction edge in CdTe and the higher valence edge in Si₃Ge"}, "standard_errors": {}, "definitions": {"valence_offset_eV": "The film's valence edge less the substrate's.", "conduction_offset_eV": "The film's conduction edge less the substrate's.", "work_of_separation_J_per_m2": "The energy to part the interface into two relaxed slabs, with the film still strained.", "shortest_distance_across_A": "The shortest distance between an atom of the substrate and one of the film.", "interface_dipole_eV": "How far joining raises the film's levels against the substrate's, from where a common vacuum level puts them."}, "search": ["the learned potential PET-MAD, with D3's dispersion, relaxed 32 placings, and has a work of separation of 1.11 J/m² for this one", "Si₃Ge ends, before relaxing and in one cell of its face, in Si₃Ge, Si₃Ge at 2.0 Å", "CdTe ends, before relaxing and in one cell of its face, in CdTe, CdTe at 2.3 Å", "Si₃Ge's indices are on its ordered cell's axes, and its (112) is the (110) face of its parent diamond structure", "the far face of Si₃Ge, away from the interface, is capped with hydrogen, which the count of atoms includes"], "other_endings": [], "bonding": "shortest distance across 2.46 Å (Cd–Si, the film's atom first); contacts within 1.17 times their covalent radii and 0.7 Å of both atoms' shortest: Cd–Si 3.5 per nm² at 2.46–2.56 Å, Te–Si 3.5 per nm² at 2.54–2.71 Å, Cd–Ge 1.2 per nm² at 2.65 Å, Te–Ge 1.2 per nm² at 2.69 Å", "structure": {"cell_A": [[0.0, 7.754, 0.0], [-10.941, 0.0, 0.0], [0.0, 0.0, 60.48]], "symbols": "Si Ge Si Si Si Ge Si Si Si Ge Si Si Si Ge Si Si Si Ge Si Si Si Ge Si Si Si Ge Si Si Si Ge Si Si Si Ge Si Si Si Ge Si Si Si Ge Si Si Si Ge Si Si H H H H Si Ge Si Si Si Ge Si Si Si Ge Si Si Si Ge Si Si Si Ge Si Si Si Ge Si Si Si Ge Si Si Si Ge Si Si Si Ge Si Si Si Ge Si Si Si Ge Si Si Si Ge Si Si H H H H Cd Te Cd Te Cd Te Cd Te Cd Te Cd Te Cd Te Cd Te Cd Te Cd Te Cd Te Cd Te Cd Te Cd Te Cd Te Cd Te Cd Te Cd Te Cd Te Cd Te Cd Te Cd Te Cd Te Cd Te Cd Te Cd Te Cd Te Cd Te Cd Te Cd Te", "substrate_atoms": 104, "positions_from_the_learned_potential_A": [[-4.06, 3.8, 8.22], [-2.75, 5.78, 8.23], [-2.75, 1.87, 8.25], [-4.12, 7.72, 8.25], [-1.36, 1.85, 10.14], [-5.46, 3.82, 10.14], [-5.47, 7.69, 10.16], [-1.37, 5.77, 10.17], [-4.1, 7.66, 12.07], [-2.74, 1.87, 12.09], [-2.73, 5.75, 12.09], [-4.1, 3.84, 12.11], [-1.37, 5.72, 14.0], [-5.47, 7.68, 14.02], [-5.47, 3.8, 14.02], [-1.37, 1.89, 14.04], [-4.1, 3.79, 15.94], [-2.74, 5.75, 15.96], [-2.74, 1.88, 15.96], [-4.1, 7.71, 15.98], [-1.37, 1.86, 17.88], [-5.47, 3.82, 17.9], [-5.47, 7.7, 17.9], [-1.37, 5.78, 17.92], [-4.1, 7.69, 19.82], [-2.74, 1.89, 19.84], [-2.74, 5.77, 19.84], [-4.1, 3.85, 19.86], [-1.37, 5.76, 21.76], [-5.47, 7.72, 21.78], [-5.47, 3.84, 21.78], [-1.37, 1.92, 21.8], [-4.1, 3.83, 23.7], [-2.74, 5.79, 23.72], [-2.74, 1.91, 23.72], [-4.1, 7.75, 23.74], [-1.4, 1.89, 25.65], [-5.43, 3.83, 25.66], [-5.41, 7.7, 25.72], [-1.43, 5.84, 25.72], [-4.09, 7.72, 27.73], [-2.67, 1.89, 27.69], [-2.71, 5.75, 27.73], [-4.1, 3.86, 27.66], [-1.08, 5.6, 29.51], [-5.76, 0.19, 29.54], [-5.65, 4.03, 29.4], [-1.23, 1.69, 29.62], [-4.94, 3.8, 7.01], [-1.85, 5.8, 6.99], [-1.89, 1.84, 7.02], [-4.99, 7.72, 7.03], [-9.53, 3.8, 8.22], [-8.22, 5.78, 8.23], [-8.22, 1.87, 8.25], [-9.59, 7.72, 8.25], [-6.83, 1.85, 10.14], [-10.94, 3.82, 10.14], [-0.0, 7.69, 10.16], [-6.84, 5.77, 10.17], [-9.57, 7.66, 12.07], [-8.21, 1.87, 12.09], [-8.2, 5.75, 12.09], [-9.57, 3.84, 12.11], [-6.84, 5.72, 14.0], [0.0, 7.68, 14.02], [0.0, 3.8, 14.02], [-6.84, 1.89, 14.04], [-9.57, 3.79, 15.94], [-8.21, 5.75, 15.96], [-8.21, 1.88, 15.96], [-9.57, 7.71, 15.98], [-6.84, 1.86, 17.88], [0.0, 3.82, 17.9], [0.0, 7.7, 17.9], [-6.84, 5.78, 17.92], [-9.57, 7.69, 19.82], [-8.21, 1.89, 19.84], [-8.21, 5.77, 19.84], [-9.57, 3.85, 19.86], [-6.84, 5.76, 21.76], [0.0, 7.72, 21.78], [0.0, 3.84, 21.78], [-6.84, 1.92, 21.8], [-9.57, 3.83, 23.7], [-8.21, 5.79, 23.72], [-8.21, 1.91, 23.72], [-9.57, 7.75, 23.74], [-6.78, 1.86, 25.6], [-0.07, 3.88, 25.62], [-0.05, 7.73, 25.62], [-6.79, 5.79, 25.65], [-9.6, 7.66, 27.48], [-8.3, 1.9, 27.41], [-8.2, 5.81, 27.51], [-9.57, 3.88, 27.5], [-7.03, 5.92, 29.53], [-10.65, 7.56, 29.59], [-10.8, 3.56, 29.48], [-7.09, 2.21, 29.39], [-10.41, 3.8, 7.01], [-7.32, 5.8, 6.99], [-7.36, 1.84, 7.02], [-10.46, 7.72, 7.03], [-2.42, 4.07, 52.64], [-5.03, 4.24, 53.49], [-2.09, 0.65, 50.97], [-1.25, 5.73, 50.8], [-2.15, 4.45, 48.49], [-4.94, 4.38, 48.49], [-5.8, 3.16, 46.11], [-1.29, 5.67, 46.11], [-2.15, 4.45, 43.72], [-4.94, 4.38, 43.72], [-2.15, 0.57, 41.34], [-1.29, 5.67, 41.34], [-2.15, 4.45, 38.96], [-4.94, 4.38, 38.96], [-2.15, 0.57, 36.57], [-1.29, 5.67, 36.57], [-2.13, 4.33, 34.34], [-4.96, 4.43, 34.28], [-2.37, 0.91, 31.75], [-2.19, 5.73, 31.79], [-9.72, 1.48, 52.64], [-1.39, 1.66, 53.49], [-9.38, 5.82, 50.97], [-8.54, 3.15, 50.8], [-9.45, 1.87, 48.49], [-1.29, 1.8, 48.49], [-2.15, 0.57, 46.11], [-8.59, 3.09, 46.11], [-9.45, 1.87, 43.72], [-1.29, 1.8, 43.72], [-9.45, 5.74, 41.34], [-8.59, 3.09, 41.34], [-9.45, 1.87, 38.96], [-1.29, 1.8, 38.96], [-9.45, 5.74, 36.57], [-8.59, 3.09, 36.57], [-9.37, 1.85, 34.12], [-1.24, 1.74, 34.18], [-8.85, 6.47, 31.25], [-8.88, 3.04, 31.23], [-6.07, 6.65, 52.64], [-8.68, 6.83, 53.49], [-5.74, 3.24, 50.97], [-4.89, 0.56, 50.8], [-5.8, 7.04, 48.49], [-8.59, 6.96, 48.49], [-9.45, 5.74, 46.11], [-4.94, 0.5, 46.11], [-5.8, 7.04, 43.72], [-8.59, 6.96, 43.72], [-5.8, 3.16, 41.34], [-4.94, 0.5, 41.34], [-5.8, 7.04, 38.96], [-8.59, 6.96, 38.96], [-5.8, 3.16, 36.57], [-4.94, 0.5, 36.57], [-5.88, 7.05, 34.24], [-8.68, 6.89, 34.03], [-4.52, 3.94, 31.59], [-5.16, 0.91, 32.04]], "relaxed_positions_A": [[-4.06, 3.8, 8.22], [-2.75, 5.78, 8.23], [-2.75, 1.87, 8.25], [-4.12, 7.72, 8.25], [-1.36, 1.85, 10.14], [-5.46, 3.82, 10.14], [-5.47, 7.69, 10.16], [-1.37, 5.77, 10.17], [-4.1, 7.66, 12.07], [-2.74, 1.87, 12.09], [-2.73, 5.75, 12.09], [-4.1, 3.84, 12.11], [-1.37, 5.72, 14.0], [-5.47, 7.68, 14.02], [-5.47, 3.8, 14.02], [-1.37, 1.89, 14.04], [-4.1, 3.79, 15.94], [-2.74, 5.75, 15.96], [-2.74, 1.88, 15.96], [-4.1, 7.71, 15.98], [-1.37, 1.86, 17.88], [-5.47, 3.82, 17.9], [-5.47, 7.7, 17.9], [-1.37, 5.78, 17.92], [-4.1, 7.69, 19.82], [-2.74, 1.89, 19.84], [-2.74, 5.77, 19.84], [-4.1, 3.85, 19.86], [-1.37, 5.76, 21.76], [-5.47, 7.72, 21.78], [-5.47, 3.84, 21.78], [-1.37, 1.92, 21.8], [-4.1, 3.83, 23.7], [-2.74, 5.79, 23.72], [-2.74, 1.91, 23.72], [-4.1, 7.75, 23.74], [-1.4, 1.9, 25.66], [-5.43, 3.83, 25.66], [-5.41, 7.7, 25.72], [-1.43, 5.83, 25.71], [-4.09, 7.74, 27.74], [-2.68, 1.91, 27.69], [-2.71, 5.76, 27.73], [-4.1, 3.86, 27.65], [-1.08, 5.62, 29.52], [-5.76, 0.17, 29.55], [-5.63, 4.02, 29.42], [-1.26, 1.71, 29.63], [-4.94, 3.8, 7.01], [-1.85, 5.8, 6.99], [-1.89, 1.84, 7.02], [-4.99, 7.72, 7.03], [-9.53, 3.8, 8.22], [-8.22, 5.78, 8.23], [-8.22, 1.87, 8.25], [-9.59, 7.72, 8.25], [-6.83, 1.85, 10.14], [-10.94, 3.82, 10.14], [-0.0, 7.69, 10.16], [-6.84, 5.77, 10.17], [-9.57, 7.66, 12.07], [-8.21, 1.87, 12.09], [-8.2, 5.75, 12.09], [-9.57, 3.84, 12.11], [-6.84, 5.72, 14.0], [0.0, 7.68, 14.02], [0.0, 3.8, 14.02], [-6.84, 1.89, 14.04], [-9.57, 3.79, 15.94], [-8.21, 5.75, 15.96], [-8.21, 1.88, 15.96], [-9.57, 7.71, 15.98], [-6.84, 1.86, 17.88], [0.0, 3.82, 17.9], [0.0, 7.7, 17.9], [-6.84, 5.78, 17.92], [-9.57, 7.69, 19.82], [-8.21, 1.89, 19.84], [-8.21, 5.77, 19.84], [-9.57, 3.85, 19.86], [-6.84, 5.76, 21.76], [0.0, 7.72, 21.78], [0.0, 3.84, 21.78], [-6.84, 1.92, 21.8], [-9.57, 3.83, 23.7], [-8.21, 5.79, 23.72], [-8.21, 1.91, 23.72], [-9.57, 7.75, 23.74], [-6.78, 1.87, 25.6], [-0.06, 3.88, 25.63], [-0.04, 7.73, 25.63], [-6.8, 5.79, 25.66], [-9.6, 7.67, 27.49], [-8.3, 1.9, 27.42], [-8.19, 5.82, 27.53], [-9.56, 3.88, 27.51], [-7.02, 5.9, 29.57], [-10.69, 7.59, 29.6], [-10.8, 3.57, 29.49], [-7.06, 2.19, 29.39], [-10.41, 3.8, 7.01], [-7.32, 5.8, 6.99], [-7.36, 1.84, 7.02], [-10.46, 7.72, 7.03], [-2.41, 4.05, 52.63], [-5.02, 4.23, 53.47], [-2.08, 0.64, 50.95], [-1.24, 5.72, 50.78], [-2.14, 4.44, 48.47], [-4.93, 4.36, 48.47], [-5.79, 3.14, 46.09], [-1.28, 5.66, 46.09], [-2.14, 4.44, 43.71], [-4.93, 4.36, 43.71], [-2.14, 0.56, 41.32], [-1.28, 5.66, 41.32], [-2.14, 4.44, 38.94], [-4.93, 4.36, 38.94], [-2.14, 0.56, 36.56], [-1.28, 5.66, 36.56], [-2.05, 4.37, 34.24], [-4.88, 4.42, 34.32], [-2.38, 1.0, 31.77], [-2.25, 5.79, 31.77], [-9.71, 1.47, 52.63], [-1.38, 1.64, 53.47], [-9.38, 5.81, 50.95], [-8.53, 3.13, 50.78], [-9.44, 1.85, 48.47], [-1.28, 1.78, 48.47], [-2.14, 0.56, 46.09], [-8.58, 3.07, 46.09], [-9.44, 1.85, 43.71], [-1.28, 1.78, 43.71], [-9.44, 5.73, 41.32], [-8.58, 3.07, 41.32], [-9.44, 1.85, 38.94], [-1.28, 1.78, 38.94], [-9.44, 5.73, 36.56], [-8.58, 3.07, 36.56], [-9.32, 1.81, 34.05], [-1.19, 1.76, 34.21], [-8.87, 6.53, 31.21], [-8.85, 3.02, 31.24], [-6.06, 6.63, 52.63], [-8.67, 6.81, 53.47], [-5.73, 3.22, 50.95], [-4.88, 0.55, 50.78], [-5.79, 7.02, 48.47], [-8.58, 6.95, 48.47], [-9.44, 5.73, 46.09], [-4.93, 0.49, 46.09], [-5.79, 7.02, 43.71], [-8.58, 6.95, 43.71], [-5.79, 3.14, 41.32], [-4.93, 0.49, 41.32], [-5.79, 7.02, 38.94], [-8.58, 6.95, 38.94], [-5.79, 3.14, 36.56], [-4.93, 0.49, 36.56], [-5.88, 6.99, 34.22], [-8.67, 6.85, 34.04], [-4.52, 3.89, 31.61], [-5.17, 0.9, 32.07]], "largest_force_eV_per_A": 0.02}, "notes_on_the_results": {"warnings": ["Alone, the slab of Si₃Ge has states deep in its gap, as a face that isn't fully reconstructed does. Its bare levels, the dipole and the work may therefore be far from a real surface's, and so may the line-up where the crystals hardly bond.", "The joined cell has rearranged, moving an atom of Cd in CdTe by 1.5 Å, and another search could end elsewhere."]}, "run_times": ["structure search with the learned potential PET-MAD and D3 (164 atoms): 346 s on 16 vCPUs (AMD EPYC).", "r²SCAN+rVV10 potentials and edges of a bulk crystal in our DFT code, 2 runs (2 to 4 atoms): 4 s each on 16 vCPUs (AMD EPYC).", "HSE06 band edges of a bulk crystal in our DFT code, 2 runs (2 to 4 atoms): 7 to 9 s each on 16 vCPUs (AMD EPYC).", "r²SCAN+rVV10 relaxation of a slab in our DFT code, 3 runs (60 to 164 atoms): 68 to 581 s each on 16 vCPUs (AMD EPYC, Intel Xeon).", "r²SCAN+rVV10 single point of a slab in our DFT code, 3 runs (60 to 164 atoms): 51 to 269 s each on 16 vCPUs (AMD EPYC, Intel Xeon)."]}